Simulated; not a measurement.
{"formula": "SnSb7", "space_group": "Pm", "property": "plasma frequency and Fermi velocity", "method": {"name": "r²SCAN+rVV10", "program": "The DFT code and BoltzTraP2 26.3.1", "known_error": "In our tests on 28 metals, its plasma frequencies missed the measured ones by 13% in the median and were mostly too high, most of all in the magnets Fe and FeSn, at 1.7 and 2.6 times the measured."}, "notes": ["BoltzTraP2 interpolated the bands from 1743 irreducible k-points. The sums over the Fermi surface are at 300 K, without spin–orbit coupling. The plasma frequency is Drude's, unscreened. All electrons are taken to have one mean free path λ, which isn't calculated. Correlations that make electrons heavier are left out."], "structure": {"cell": {"a": 6.232, "b": 4.284, "c": 9.166, "beta": 95.04}, "sites": [["Sn", "1a", 0, 0, 0], ["Sb", "1a", 0.0121, 0, 0.4996], ["Sb", "1a", 0.4788, 0, 0.5311], ["Sb", "1a", 0.4802, 0, 0.0343], ["Sb", "1b", 0.5153, 0.5, 0.7461], ["Sb", "1b", 0.5165, 0.5, 0.2471], ["Sb", "1b", 0.9772, 0.5, 0.7852], ["Sb", "1b", 0.984, 0.5, 0.2808]], "relaxed_in": "r²SCAN+rVV10", "starting_structure": "a guess, made by putting other elements into another crystal's structure, and relaxing or resizing it with learned potentials"}, "values": {"plasma_frequency_eV": 3.89, "rms_fermi_velocity_1e5_m_per_s": 8.24, "resistivity_times_mean_free_path_1e-16_ohm_m2": 28.3, "lowest_plasma_frequency_eV": 3.15, "highest_plasma_frequency_eV": 4.41, "resistivity_times_mean_free_path_along_best_axis_1e-16_ohm_m2": 23.3, "resistivity_times_mean_free_path_along_worst_axis_1e-16_ohm_m2": 39.2}, "ground_state": {"method": "r²SCAN+rVV10", "program": "dft", "energy_above_hull_meV_per_atom": 7, "magnetic_order": "none"}, "notes_on_the_results": {"notes": ["The plasma frequency is 4.41 eV at 17° from the normal to the bc plane, 4.02 along b and 3.15 at 17° from c, with a root mean square of 3.89. On their own k-mesh, these sums have 0.26 states per eV and atom at the Fermi level.", "The resistivity times λ is 23.3 × 10⁻¹⁶ Ω m² at 19° from the normal to the bc plane, 26.7 along b and 39.2 at 19° from c, with a harmonic mean of 28.3."]}, "run_times": {"this_property": ["r²SCAN+rVV10 single point with band energies, 7 runs (8 atoms, 200 k-points): from 13 s (bands at 92 k-points) to 71 s (bands at 1,743 k-points) on 16 vCPUs (AMD EPYC), summing to 3.8 min.", "BoltzTraP2, band interpolation and Boltzmann transport, 4 runs (8 atoms, 4 bands): from 8 s (92 irreducible k-points) to 23 s (1,743 irreducible k-points) on 4 vCPUs (AMD EPYC), summing to 50 s.", "Together these used 65 vCPU-minutes."]}}